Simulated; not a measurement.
{"formula": "Sr3Pd7Ga2", "space_group": "R-3m", "property": "orbital make-up of the electronic states", "method": {"name": "r²SCAN, with Löwdin's projections of the states", "program": "our DFT code", "known_error": "In our tests on 61 crystals, our DFT code and VASP agreed within 0.05 eV on a centre and 1 point on a share nine times in ten, but another choice of orbitals often changes a share by 10 to 60% of itself, and typically moves a centre by 0.1 eV, or by 0.3 for an early metal's d and 0.7 for a metal's p."}, "notes": ["Our DFT code projects the states on free atoms' orbitals, made orthogonal by Löwdin's method, and our own script averages over energy, so counts and shares are approximate.", "A shell's centre is the mean energy of the middle 80% of its filled states, over all its element's atoms, and its marks are the means around their 10% and 90% points. Its count includes its share of the bonds, so a formally empty shell has one too.", "Energies are from the Fermi level, and states are counted down to −12 eV, or −17 for Ga 4s and Ga 4p. A shell may have gaps between its marks, so its centre is a mean and needn't be a level. Weight in a distant band can pull a mark far out, and the centre too.", "Densities of states are of both spins, and are converged to about 5%, except beside narrow peaks and in dips. Those at the Fermi level are averaged over about 0.1 eV, so beside a steep edge they take in its tail.", "The rest of the states lies in shells that aren't named, such as most elements' outer s, or in no orbital, as between the atoms. Most metals' empty p shells aren't projected on, so their neighbours' counts and shares take in part of that weight.", "The empty d shell of Sr is projected on for the shares, and not for the counts.", "The d shell of Sr is wide enough to take in part of the neighbours' states, so its weight at the Fermi level can be too high."], "structure": {"cell": {"a": 5.668, "c": 25.238}, "sites": [["Sr", "3a", 0, 0, 0], ["Sr", "6c", 0, 0, 0.141], ["Pd", "3b", 0, 0, 0.5], ["Pd", "18h", 0.1655, 0.8345, 0.4095], ["Ga", "6c", 0, 0, 0.3323]], "relaxed_in": "r²SCAN", "starting_structure": "a guess, made by putting other elements into another crystal's structure, and relaxing or resizing it with learned potentials"}, "values": {"filled_shells": {"Pd 4d": {"electrons_per_atom": 9.4, "centre_eV": -2.98, "lower_mark_eV": -4.4, "upper_mark_eV": -1.6}, "Ga 4s": {"electrons_per_atom": 1.3, "centre_eV": -6.79, "lower_mark_eV": -8.7, "upper_mark_eV": -1.3}, "Ga 4p": {"electrons_per_atom": 2.2, "centre_eV": -3.46, "lower_mark_eV": -5.9, "upper_mark_eV": -0.5}}, "states_at_the_fermi_level_per_eV_per_atom": 0.32, "mean_states_per_eV_per_atom_in_ranges_from_the_fermi_level": {"−1.5 to 0 eV": 0.42, "−0.3 to 0 eV": 0.35, "0 to 0.3 eV": 0.34, "0 to 1.5 eV": 0.4}, "shares_at_the_fermi_level_percent": {"Pd 4d": 29, "Ga 4p": 24, "Sr 4d": 22, "Ga 4s": 3, "the rest": 22}, "states_at_the_fermi_level_per_eV_per_atom_of_its_element": {"Sr 4d": 0.28, "Pd 4d": 0.16, "Ga 4s": 0.05, "Ga 4p": 0.47}}, "ground_state": {"method": "r²SCAN", "program": "our DFT code", "energy_above_hull_meV_per_atom": 0, "magnetic_order": "none"}, "notes_on_the_results": {"notes": ["Within 1.5 eV of the Fermi level the density of states, per eV and atom and averaged over about 0.1 eV, is highest (0.66) at the lower end of that range. Within 1.5 eV of the Fermi level it is lowest (0.32) at −0.10 eV."]}, "run_times": {"this_property": ["Our DFT code, r²SCAN single point with density of states, 2 runs (12 atoms, 8×8×8 k-mesh, 14×14×14 k-mesh for the density of states): 46 to 51 s each on 16 vCPUs (AMD EPYC).", "Of these, the runs added for the analysis of the shells (methods run: r²SCAN) used 14 vCPU-minutes.", "Of these, the runs added for the analysis of the Fermi level (methods run: r²SCAN) used 12 vCPU-minutes.", "A calculation may also rest on runs that weren't added for it."]}}